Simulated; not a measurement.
{"material": "Fm-3m ScN(100) on P-3m1 BaMg₂Bi₂(10-11)", "family": "junctions of semiconductors and insulators", "design": {"substrate": "BaMg2Bi2", "film": "ScN", "fit": 1}, "method": "One abrupt interface between two stoichiometric slabs in vacuum, at 0 K, with the film strained to the substrate. Indices are on the axes of each space group's standard setting. Each crystal was relaxed beforehand in r²SCAN+rVV10 in VASP. The learned potential PET-MAD ranked its faces and endings, and with D3 chose the arrangement, and but for magnetic metals and some other magnets set the film's thinning and inner displacements and each slab's far face, which DFT holds as they are. r²SCAN+rVV10 in our DFT code (PAW, 480 eV, dipole correction) relaxed up to 6 Å on each side of the interface, and the same atoms of each slab alone, for up to three pairs of endings. The values are those of the pair with the highest work of separation less the cost of its two cuts, which is the potential's less what the bare slabs gain in DFT. Band edges are those of the unstrained bulk crystals in HSE06, plus any spin–orbit shift, lined up by the atoms' potentials in each slab's middle, and followed to the interface along any field there. The spin–orbit shifts of BaMg₂Bi₂ are HSE06's own, on that build. They're how far the whole zone's edges move, against the mean potential, when the coupling is turned on.", "check_against_measurements": {"summary": "The valence offsets were compared with published measurements on 103 pairs, whatever face was measured, and the conduction offsets on 40, many of them derived from measured gaps. They were 0.91 and 0.93 eV off (root mean square). Half of the valence offsets were within 0.38 eV, but 19 missed by over 1 eV, and the worst by 3.9 eV. Sorted afterwards, those with a face that is said to be made neutral by a partly filled plane, or with a warning of a field, did no better than predicting no change, and those with a gap of over 6 eV were about 1.2 eV off. The work and the dipole are unchecked. About a fifth of the library was added after this comparison: most of its magnets, ordered alloys and semimetals, every crystal of over 24 atoms, and those with Pr, Nd or a noble gas.", "properties": {"valence offset": {"bar": "missed, with a mean error in a change of 0.92 eV, against a bar of 0.35 and 1.76 for predicting no change", "least_change_taken_as_resolved": "0.95 eV"}, "conduction offset": {"bar": "missed, with a mean error in a change of 0.70 eV, against a bar of 0.35 and 1.42 for predicting no change", "least_change_taken_as_resolved": "0.95 eV"}}}, "known_limit": "Our DFT code often warns that a k-mesh, which is shifted off Γ, lacks the crystal's symmetry. For 107 bulk crystals with that warning, the HSE06 gaps were within 0.1 eV of VASP's. Its effect on the slabs is untested.", "warnings": ["Nothing tests how far the two crystals would react in time, or whether this interface could be grown. Other faces, endings or oxygen contents can give very different values."], "caution": "Some of these results are doubtful; see the notes after them.", "substrate": {"formula": "BaMg2Bi2", "space_group": "P-3m1", "lattice_lengths_A": [4.86, 4.86, 8.248], "face": "(10-11)", "cells_in_the_ending": 1, "outer_planes_before_relaxing": "Mg, BaBi at 1.0 Å, Bi at 1.3 Å, Mg at 2.2 Å", "on_the_relaxed_bare_face": "each element's outermost atom lies at a depth of 0.0 Å for Mg, 0.3 Å for Bi and 0.6 Å for Ba", "hse06_gap_eV": 0.49, "r2scan_rvv10_gap_without_spin_orbit_coupling_eV": 1.05, "spin_orbit_coupling_included": true, "bare_ionisation_energy_eV": 3.27, "bare_electron_affinity_eV": 2.78}, "film": {"formula": "ScN", "space_group": "Fm-3m", "lattice_lengths_A": [4.503, 4.503, 4.503], "face": "(100)", "cells_in_the_ending": 1, "outer_planes_before_relaxing": "ScN, ScN at 2.3 Å", "on_the_relaxed_bare_face": "each element's outermost atom lies at a depth of 0.0 Å for N and 0.0 Å for Sc", "note": "The lattice lengths are the unstrained crystal's, and the bare levels the strained film's.", "hse06_gap_eV": 0.92, "r2scan_rvv10_gap_without_spin_orbit_coupling_eV": 0.32, "spin_orbit_coupling_included": false, "bare_ionisation_energy_eV": 4.09, "bare_electron_affinity_eV": 3.17}, "fit": "9 cells of ScN(100) on 2 of BaMg₂Bi₂(10-11), with [011] along [2-1-1-3], in 90.0 Å² and 240 atoms; the film is strained by +3.3% and −4.5% in the plane and +0.7% along its normal", "values": {"valence_offset_eV": null, "conduction_offset_eV": null, "work_of_separation_J_per_m2": 0.61, "shortest_distance_across_A": 2.12, "interface_dipole_eV": null, "alignment": null}, "standard_errors": {"valence_offset_eV": null, "conduction_offset_eV": null, "interface_dipole_eV": null}, "definitions": {"valence_offset_eV": "The film's valence edge less the substrate's.", "conduction_offset_eV": "The film's conduction edge less the substrate's.", "work_of_separation_J_per_m2": "The energy to part the interface into two relaxed slabs, with the film still strained.", "shortest_distance_across_A": "The shortest distance between an atom of the substrate and one of the film.", "interface_dipole_eV": "How far joining raises the film's levels against the substrate's, from where a common vacuum level puts them.", "standard_errors": "Rough allowances for tied endings, a field in a slab, charge in r²SCAN's bands or a semimetal's gap on the k-mesh. They aren't statistical, and leave out the method's own error."}, "search": ["the learned potential PET-MAD, with D3's dispersion, relaxed 32 placings, and has a work of separation of 0.78 J/m² for this one", "BaMg₂Bi₂ ends, before relaxing and in one cell of its face, in Mg, BaBi at 1.0 Å, Bi at 1.3 Å, Mg at 2.2 Å", "ScN ends, before relaxing and in one cell of its face, in ScN, ScN at 2.3 Å"], "other_endings": [], "bonding": "shortest distance across 2.12 Å (N–Mg, the film's atom first); contacts within 1.17 times their covalent radii and 0.7 Å of both atoms' shortest: N–Mg 2.2 per nm² at 2.12–2.20 Å, Sc–Bi 5.6 per nm² at 3.25–3.70 Å, Sc–Ba 4.4 per nm² at 3.74–3.78 Å", "structure": {"cell_A": [[2.43, 9.26, 0.0], [-9.721, 0.0, 0.0], [0.0, 0.0, 56.0]], "symbols": "Mg Bi Ba Bi Mg Mg Bi Ba Bi Mg Mg Bi Ba Bi Mg Mg Bi Ba Bi Mg Mg Bi Ba Bi Mg Mg Bi Ba Bi Mg Mg Bi Ba Bi Mg Mg Bi Ba Bi Mg Mg Bi Ba Bi Mg Mg Bi Ba Bi Mg Mg Bi Ba Bi Mg Mg Bi Ba Bi Mg Sc N Sc N Sc N Sc N Sc N Sc N Sc N Sc N Sc N Sc N Sc N Sc N Sc N Sc N Sc N Sc N Sc N Sc N Sc N Sc N Sc N Sc N Sc N Sc N Sc N Sc N Sc N Sc N Sc N Sc N Sc N Sc N Sc N Sc N Sc N Sc N Sc N Sc N Sc N Sc N Sc N Sc N Sc N Sc N Sc N Sc N Sc N Sc N Sc N Sc N Sc N Sc N Sc N Sc N Sc N Sc N Sc N Sc N Sc N Sc N Sc N Sc N Sc N Sc N Sc N Sc N Sc N Sc N Sc N Sc N Sc N Sc N Sc N Sc N Sc N Sc N Sc N Sc N Sc N Sc N Sc N Sc N Sc N Sc N Sc N Sc N Sc N Sc N Sc N Sc N", "substrate_atoms": 60, "positions_from_the_learned_potential_A": [[-2.43, 4.9, 6.54], [-4.86, 6.36, 6.83], [-2.43, 8.95, 7.12], [-2.43, 2.22, 7.36], [-4.86, 3.63, 8.26], [-4.86, 6.78, 9.77], [-2.43, 8.27, 10.62], [-2.43, 1.61, 10.9], [-4.86, 4.19, 11.16], [-2.43, 5.66, 11.98], [-2.43, 8.73, 13.57], [-2.43, 0.94, 14.39], [-4.86, 3.52, 14.65], [-2.43, 6.1, 14.91], [-4.86, 7.57, 15.73], [-2.43, 1.38, 17.32], [-4.86, 2.85, 18.14], [-2.43, 5.43, 18.4], [-4.86, 8.02, 18.66], [-4.86, 0.22, 19.48], [-4.86, 3.3, 21.07], [-2.43, 4.76, 21.89], [-4.87, 7.33, 22.17], [-4.9, 0.66, 22.42], [-2.44, 2.09, 23.06], [-2.32, 5.28, 24.69], [-4.84, 6.75, 25.65], [-2.45, 9.26, 25.97], [-2.46, 2.48, 25.89], [-4.04, 4.5, 27.04], [-7.29, 4.9, 6.54], [-0.0, 6.36, 6.83], [-7.29, 8.95, 7.12], [-7.29, 2.22, 7.36], [-0.0, 3.63, 8.26], [0.0, 6.78, 9.77], [-7.29, 8.27, 10.62], [-7.29, 1.61, 10.9], [-0.0, 4.19, 11.16], [-7.29, 5.66, 11.98], [-7.29, 8.73, 13.57], [-7.29, 0.94, 14.39], [-0.0, 3.52, 14.65], [-7.29, 6.1, 14.91], [0.0, 7.57, 15.73], [-7.29, 1.38, 17.32], [0.0, 2.85, 18.14], [-7.29, 5.43, 18.4], [-0.0, 8.02, 18.66], [0.0, 0.22, 19.48], [-0.0, 3.3, 21.07], [-7.29, 4.76, 21.89], [0.02, 7.32, 22.27], [0.03, 0.67, 22.42], [-7.3, 2.2, 23.38], [-7.26, 5.19, 24.93], [-0.02, 6.6, 25.94], [-7.27, 9.25, 25.97], [-7.26, 2.61, 26.35], [-0.24, 3.82, 26.96], [-4.4, 1.62, 49.44], [-2.51, 2.65, 49.46], [-2.51, 2.65, 47.25], [-4.4, 1.62, 47.26], [-4.4, 1.62, 45.02], [-2.51, 2.65, 45.02], [-2.51, 2.65, 42.75], [-4.4, 1.62, 42.75], [-4.4, 1.62, 40.48], [-2.51, 2.65, 40.48], [-2.51, 2.65, 38.22], [-4.4, 1.62, 38.22], [-4.4, 1.62, 35.95], [-2.51, 2.65, 35.95], [-2.51, 2.65, 33.72], [-4.39, 1.62, 33.71], [-4.38, 1.62, 31.48], [-2.5, 2.66, 31.41], [-2.5, 2.58, 29.15], [-4.4, 1.58, 29.27], [-7.37, 2.65, 49.44], [-5.48, 3.68, 49.46], [-5.48, 3.68, 47.25], [-7.37, 2.65, 47.26], [-7.37, 2.65, 45.02], [-5.48, 3.68, 45.02], [-5.48, 3.68, 42.75], [-7.37, 2.65, 42.75], [-7.37, 2.65, 40.48], [-5.48, 3.68, 40.48], [-5.48, 3.68, 38.22], [-7.37, 2.65, 38.22], [-7.37, 2.65, 35.95], [-5.48, 3.68, 35.95], [-5.47, 3.68, 33.73], [-7.37, 2.65, 33.75], [-7.38, 2.65, 31.55], [-5.46, 3.68, 31.49], [-5.55, 3.64, 29.36], [-7.37, 2.65, 29.46], [-0.62, 3.68, 49.44], [-8.45, 4.71, 49.46], [-8.45, 4.71, 47.25], [-0.62, 3.68, 47.26], [-0.62, 3.68, 45.02], [-8.45, 4.71, 45.02], [-8.45, 4.71, 42.75], [-0.62, 3.68, 42.75], [-0.62, 3.68, 40.48], [-8.45, 4.71, 40.48], [-8.45, 4.71, 38.22], [-0.62, 3.68, 38.22], [-0.62, 3.68, 35.95], [-8.45, 4.71, 35.95], [-8.45, 4.71, 33.73], [-0.63, 3.68, 33.7], [-0.63, 3.69, 31.47], [-8.46, 4.71, 31.49], [-8.41, 4.74, 29.34], [-0.58, 3.7, 29.09], [-2.78, 7.79, 49.44], [-0.89, 8.82, 49.46], [-0.89, 8.82, 47.25], [-2.78, 7.79, 47.26], [-2.78, 7.79, 45.02], [-0.89, 8.82, 45.02], [-0.89, 8.82, 42.75], [-2.78, 7.79, 42.75], [-2.78, 7.79, 40.48], [-0.89, 8.82, 40.48], [-0.89, 8.82, 38.22], [-2.78, 7.79, 38.22], [-2.78, 7.79, 35.95], [-0.89, 8.82, 35.95], [-0.89, 8.82, 33.73], [-2.78, 7.79, 33.71], [-2.79, 7.79, 31.47], [-0.89, 8.83, 31.47], [-0.86, 8.8, 29.33], [-2.77, 7.82, 29.22], [-5.75, 8.82, 49.44], [-6.29, 0.59, 49.46], [-6.29, 0.59, 47.25], [-5.75, 8.82, 47.26], [-5.75, 8.82, 45.02], [-6.29, 0.59, 45.02], [-6.29, 0.59, 42.75], [-5.75, 8.82, 42.75], [-5.75, 8.82, 40.48], [-6.29, 0.59, 40.48], [-6.29, 0.59, 38.22], [-5.75, 8.82, 38.22], [-5.75, 8.82, 35.95], [-6.29, 0.59, 35.95], [-6.28, 0.58, 33.73], [-5.75, 8.82, 33.72], [-5.74, 8.81, 31.5], [-6.28, 0.57, 31.48], [-6.3, 0.62, 29.33], [-5.77, 8.84, 29.24], [-1.43, 0.59, 49.44], [-9.26, 1.62, 49.46], [-9.26, 1.62, 47.25], [-1.43, 0.59, 47.26], [-1.43, 0.59, 45.02], [-9.26, 1.62, 45.02], [-9.26, 1.62, 42.75], [-1.43, 0.59, 42.75], [-1.43, 0.59, 40.48], [-9.26, 1.62, 40.48], [-9.26, 1.62, 38.22], [-1.43, 0.59, 38.22], [-1.43, 0.59, 35.95], [-9.26, 1.62, 35.95], [-9.26, 1.62, 33.73], [-1.43, 0.6, 33.72], [-1.42, 0.6, 31.49], [-9.28, 1.63, 31.48], [-9.2, 1.6, 29.31], [-1.4, 0.57, 29.24], [-3.59, 4.71, 49.44], [-1.7, 5.73, 49.46], [-1.7, 5.74, 47.25], [-3.59, 4.71, 47.26], [-3.59, 4.71, 45.02], [-1.7, 5.73, 45.02], [-1.7, 5.73, 42.75], [-3.59, 4.71, 42.75], [-3.59, 4.71, 40.48], [-1.7, 5.73, 40.48], [-1.7, 5.73, 38.22], [-3.59, 4.71, 38.22], [-3.59, 4.71, 35.95], [-1.7, 5.73, 35.95], [-1.7, 5.73, 33.73], [-3.59, 4.71, 33.7], [-3.58, 4.71, 31.45], [-1.72, 5.72, 31.42], [-1.68, 5.8, 29.22], [-3.63, 4.7, 29.07], [-6.56, 5.74, 49.44], [-4.67, 6.76, 49.46], [-4.67, 6.76, 47.25], [-6.56, 5.74, 47.26], [-6.56, 5.73, 45.02], [-4.67, 6.76, 45.02], [-4.67, 6.76, 42.75], [-6.56, 5.73, 42.75], [-6.56, 5.73, 40.48], [-4.67, 6.76, 40.48], [-4.67, 6.76, 38.22], [-6.56, 5.73, 38.22], [-6.56, 5.73, 35.95], [-4.67, 6.76, 35.95], [-4.66, 6.76, 33.72], [-6.56, 5.74, 33.73], [-6.54, 5.75, 31.5], [-4.66, 6.77, 31.44], [-4.71, 6.82, 29.16], [-6.57, 5.75, 29.33], [0.19, 6.76, 49.44], [-7.64, 7.79, 49.46], [-7.64, 7.79, 47.25], [0.19, 6.76, 47.26], [0.19, 6.76, 45.02], [-7.64, 7.79, 45.02], [-7.64, 7.79, 42.75], [0.19, 6.76, 42.75], [0.19, 6.76, 40.48], [-7.64, 7.79, 40.48], [-7.64, 7.79, 38.22], [0.19, 6.76, 38.22], [0.19, 6.76, 35.95], [-7.64, 7.79, 35.95], [-7.64, 7.79, 33.73], [0.19, 6.77, 33.73], [0.18, 6.75, 31.52], [-7.63, 7.8, 31.49], [-7.66, 7.77, 29.35], [0.19, 6.78, 29.4]], "relaxed_positions_A": [[-2.43, 4.9, 6.54], [-4.86, 6.36, 6.83], [-2.43, 8.95, 7.12], [-2.43, 2.22, 7.36], [-4.86, 3.63, 8.26], [-4.86, 6.78, 9.77], [-2.43, 8.27, 10.62], [-2.43, 1.61, 10.9], [-4.86, 4.19, 11.16], [-2.43, 5.66, 11.98], [-2.43, 8.73, 13.57], [-2.43, 0.94, 14.39], [-4.86, 3.52, 14.65], [-2.43, 6.1, 14.91], [-4.86, 7.57, 15.73], [-2.43, 1.38, 17.32], [-4.86, 2.85, 18.14], [-2.43, 5.43, 18.4], [-4.86, 8.02, 18.66], [-4.86, 0.22, 19.48], [-4.86, 3.3, 21.07], [-2.43, 4.76, 21.89], [-4.86, 7.33, 22.15], [-4.89, 0.65, 22.41], [-2.43, 2.08, 23.06], [-2.32, 5.3, 24.7], [-4.83, 6.78, 25.66], [-2.44, 9.29, 25.92], [-2.45, 2.49, 25.89], [-4.11, 4.45, 27.0], [-7.29, 4.9, 6.54], [-0.0, 6.36, 6.83], [-7.29, 8.95, 7.12], [-7.29, 2.22, 7.36], [-0.0, 3.63, 8.26], [0.0, 6.78, 9.77], [-7.29, 8.27, 10.62], [-7.29, 1.61, 10.9], [0.0, 4.19, 11.16], [-7.29, 5.66, 11.98], [-7.29, 8.73, 13.57], [-7.29, 0.94, 14.39], [0.0, 3.52, 14.65], [-7.29, 6.1, 14.91], [0.0, 7.57, 15.73], [-7.29, 1.38, 17.32], [0.0, 2.85, 18.14], [-7.29, 5.43, 18.4], [0.0, 8.02, 18.66], [0.0, 0.22, 19.48], [0.0, 3.3, 21.07], [-7.29, 4.76, 21.89], [0.02, 7.33, 22.2], [0.04, 0.65, 22.42], [-7.28, 2.18, 23.35], [-7.26, 5.22, 24.91], [-0.0, 6.64, 25.91], [-7.24, 9.28, 25.92], [-7.22, 2.63, 26.36], [-0.22, 3.82, 26.93], [-4.4, 1.62, 49.49], [-2.51, 2.65, 49.51], [-2.51, 2.65, 47.3], [-4.4, 1.62, 47.32], [-4.4, 1.62, 45.07], [-2.51, 2.65, 45.07], [-2.51, 2.65, 42.8], [-4.4, 1.62, 42.8], [-4.4, 1.62, 40.54], [-2.51, 2.65, 40.54], [-2.51, 2.65, 38.27], [-4.4, 1.62, 38.27], [-4.4, 1.62, 36.0], [-2.51, 2.65, 36.0], [-2.51, 2.65, 33.74], [-4.4, 1.62, 33.75], [-4.39, 1.61, 31.49], [-2.51, 2.66, 31.44], [-2.51, 2.58, 29.14], [-4.4, 1.58, 29.3], [-7.37, 2.65, 49.49], [-5.48, 3.68, 49.51], [-5.48, 3.68, 47.3], [-7.37, 2.65, 47.32], [-7.37, 2.65, 45.07], [-5.48, 3.68, 45.07], [-5.48, 3.68, 42.8], [-7.37, 2.65, 42.8], [-7.37, 2.65, 40.54], [-5.48, 3.68, 40.54], [-5.48, 3.68, 38.27], [-7.37, 2.65, 38.27], [-7.37, 2.65, 36.0], [-5.48, 3.68, 36.0], [-5.48, 3.68, 33.76], [-7.37, 2.65, 33.78], [-7.39, 2.65, 31.55], [-5.47, 3.68, 31.5], [-5.56, 3.64, 29.36], [-7.37, 2.64, 29.47], [-0.62, 3.68, 49.49], [-8.45, 4.71, 49.51], [-8.45, 4.71, 47.3], [-0.62, 3.68, 47.32], [-0.62, 3.68, 45.07], [-8.45, 4.71, 45.07], [-8.45, 4.71, 42.8], [-0.62, 3.68, 42.8], [-0.62, 3.68, 40.54], [-8.45, 4.71, 40.54], [-8.45, 4.71, 38.27], [-0.62, 3.68, 38.27], [-0.62, 3.68, 36.0], [-8.45, 4.71, 36.0], [-8.46, 4.71, 33.75], [-0.63, 3.68, 33.73], [-0.64, 3.68, 31.47], [-8.47, 4.71, 31.51], [-8.41, 4.75, 29.34], [-0.58, 3.71, 29.1], [-2.78, 7.79, 49.49], [-0.89, 8.82, 49.51], [-0.89, 8.82, 47.3], [-2.78, 7.79, 47.32], [-2.78, 7.79, 45.07], [-0.89, 8.82, 45.07], [-0.89, 8.82, 42.8], [-2.78, 7.79, 42.8], [-2.78, 7.79, 40.54], [-0.89, 8.82, 40.54], [-0.89, 8.82, 38.27], [-2.78, 7.79, 38.27], [-2.78, 7.79, 36.0], [-0.89, 8.82, 36.0], [-0.9, 8.82, 33.75], [-2.78, 7.79, 33.75], [-2.8, 7.78, 31.47], [-0.9, 8.83, 31.5], [-0.87, 8.8, 29.33], [-2.78, 7.81, 29.24], [-5.75, 8.82, 49.49], [-6.29, 0.59, 49.51], [-6.29, 0.59, 47.3], [-5.75, 8.82, 47.32], [-5.75, 8.82, 45.07], [-6.29, 0.59, 45.07], [-6.29, 0.59, 42.8], [-5.75, 8.82, 42.8], [-5.75, 8.82, 40.54], [-6.29, 0.59, 40.54], [-6.29, 0.59, 38.27], [-5.75, 8.82, 38.27], [-5.75, 8.82, 36.0], [-6.29, 0.59, 36.0], [-6.29, 0.59, 33.75], [-5.75, 8.82, 33.75], [-5.75, 8.81, 31.51], [-6.29, 0.57, 31.5], [-6.31, 0.61, 29.32], [-5.78, 8.84, 29.26], [-1.43, 0.59, 49.49], [-9.26, 1.62, 49.51], [-9.26, 1.62, 47.3], [-1.43, 0.59, 47.32], [-1.43, 0.59, 45.07], [-9.26, 1.62, 45.07], [-9.26, 1.62, 42.8], [-1.43, 0.59, 42.8], [-1.43, 0.59, 40.54], [-9.26, 1.62, 40.54], [-9.26, 1.62, 38.27], [-1.43, 0.59, 38.27], [-1.43, 0.59, 36.0], [-9.26, 1.62, 36.0], [-9.27, 1.62, 33.76], [-1.44, 0.6, 33.75], [-1.43, 0.6, 31.5], [-9.28, 1.63, 31.5], [-9.22, 1.61, 29.31], [-1.4, 0.57, 29.27], [-3.59, 4.71, 49.49], [-1.7, 5.74, 49.51], [-1.7, 5.74, 47.3], [-3.59, 4.71, 47.32], [-3.59, 4.71, 45.07], [-1.7, 5.74, 45.07], [-1.7, 5.74, 42.8], [-3.59, 4.71, 42.8], [-3.59, 4.71, 40.54], [-1.7, 5.74, 40.54], [-1.7, 5.74, 38.27], [-3.59, 4.71, 38.27], [-3.59, 4.71, 36.0], [-1.7, 5.74, 36.0], [-1.71, 5.73, 33.75], [-3.59, 4.71, 33.73], [-3.59, 4.71, 31.46], [-1.72, 5.72, 31.44], [-1.68, 5.8, 29.21], [-3.64, 4.69, 29.06], [-6.56, 5.74, 49.49], [-4.67, 6.76, 49.51], [-4.67, 6.77, 47.3], [-6.56, 5.74, 47.32], [-6.56, 5.74, 45.07], [-4.67, 6.76, 45.07], [-4.67, 6.76, 42.8], [-6.56, 5.74, 42.8], [-6.56, 5.74, 40.54], [-4.67, 6.76, 40.54], [-4.67, 6.76, 38.27], [-6.56, 5.74, 38.27], [-6.56, 5.74, 36.0], [-4.67, 6.76, 36.0], [-4.67, 6.76, 33.75], [-6.56, 5.74, 33.76], [-6.54, 5.75, 31.51], [-4.67, 6.76, 31.47], [-4.72, 6.81, 29.14], [-6.57, 5.75, 29.35], [0.19, 6.77, 49.49], [-7.64, 7.79, 49.51], [-7.64, 7.79, 47.3], [0.19, 6.77, 47.32], [0.19, 6.76, 45.07], [-7.64, 7.79, 45.07], [-7.64, 7.79, 42.8], [0.19, 6.76, 42.8], [0.19, 6.76, 40.54], [-7.64, 7.79, 40.54], [-7.64, 7.79, 38.27], [0.19, 6.76, 38.27], [0.19, 6.76, 36.0], [-7.64, 7.79, 36.0], [-7.64, 7.79, 33.76], [0.18, 6.76, 33.76], [0.18, 6.76, 31.52], [-7.64, 7.8, 31.51], [-7.67, 7.78, 29.35], [0.18, 6.77, 29.41]], "largest_force_eV_per_A": 0.021}, "notes_on_the_results": {"warnings": ["The comparison with measurements had no search of the whole zone, and took every spin–orbit shift from r²SCAN, so it doesn't test how the edges of BaMg₂Bi₂ are found here."], "why_null": "Values of valence_offset_eV, conduction_offset_eV, interface_dipole_eV and alignment that aren't known to be sound are left out."}, "run_times": ["structure search with the learned potential PET-MAD and D3 (240 atoms): 233 s on 16 vCPUs (AMD EPYC).", "r²SCAN+rVV10 potentials and edges of a bulk crystal in our DFT code, 2 runs (2 to 5 atoms): 3 to 4 s each on 16 vCPUs (AMD EPYC).", "HSE06 band edges of a bulk crystal in our DFT code, 2 runs (2 to 5 atoms): 4 to 9 s each on 16 vCPUs (AMD EPYC).", "r²SCAN+rVV10 relaxation of a slab in our DFT code, 3 runs (60 to 240 atoms): 105 to 1,453 s each on 16 vCPUs (Intel Xeon).", "r²SCAN+rVV10 single point of a slab in our DFT code, 3 runs (60 to 240 atoms): 47 to 292 s each on 16 vCPUs (Intel Xeon).", "HSE06 band edges of BaMg₂Bi₂, at listed points and over the zone, in our DFT code (5 atoms): 14 s on 16 vCPUs (Intel Xeon).", "HSE06 band edges of BaMg₂Bi₂ over the zone, without and with spin–orbit coupling, each started from r²SCAN, in our DFT code (5 atoms): 392 s on 16 vCPUs (Intel Xeon).", "HSE06 band edges of ScN, at listed points and over the zone, in our DFT code (2 atoms): 10 s on 16 vCPUs (AMD EPYC)."]}